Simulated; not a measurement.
{"material": "P2₁/m ZrS₃(001) on F-43m GaAs(110)", "family": "junctions of semiconductors and insulators", "design": {"substrate": "GaAs", "film": "ZrS3", "fit": 1}, "method": "One abrupt interface between two stoichiometric slabs in vacuum, at 0 K, with the film strained to the substrate. Indices are on the axes of each space group's standard setting. Each crystal was relaxed beforehand in r²SCAN+rVV10 in VASP. The learned potential PET-MAD ranked its faces and endings, and with D3 chose the arrangement, and but for magnetic metals and some other magnets set the film's thinning and inner displacements and each slab's far face, which DFT holds as they are. r²SCAN+rVV10 in our DFT code (PAW, 480 eV, dipole correction) relaxed up to 6 Å on each side of the interface, and the same atoms of each slab alone, for up to three pairs of endings. The values are those of the pair with the highest work of separation less the cost of its two cuts, which is the potential's less what the bare slabs gain in DFT. Band edges are those of the unstrained bulk crystals in HSE06, plus any spin–orbit shift from r²SCAN in VASP, lined up by the atoms' potentials in each slab's middle, and followed to the interface along any field there.", "check_against_measurements": {"summary": "The valence offsets were compared with published measurements on 103 pairs, whatever face was measured, and the conduction offsets on 40, many of them derived from measured gaps. They were 0.91 and 0.93 eV off (root mean square). Half of the valence offsets were within 0.38 eV, but 19 missed by over 1 eV, and the worst by 3.9 eV. Sorted afterwards, those with a face that is said to be made neutral by a partly filled plane, or with a warning of a field, did no better than predicting no change, and those with a gap of over 6 eV were about 1.2 eV off. The work and the dipole are unchecked. About a fifth of the library was added after this comparison: most of its magnets, ordered alloys and semimetals, every crystal of over 24 atoms, and those with Pr, Nd or a noble gas.", "properties": {"valence offset": {"bar": "missed, with a mean error in a change of 0.92 eV, against a bar of 0.35 and 1.76 for predicting no change", "least_change_taken_as_resolved": "0.95 eV"}, "conduction offset": {"bar": "missed, with a mean error in a change of 0.70 eV, against a bar of 0.35 and 1.42 for predicting no change", "least_change_taken_as_resolved": "0.95 eV"}}}, "known_limit": "Our DFT code often warns that a k-mesh, which is shifted off Γ, lacks the crystal's symmetry. For 107 bulk crystals with that warning, the HSE06 gaps were within 0.1 eV of VASP's. Its effect on the slabs is untested.", "warnings": ["Nothing tests how far the two crystals would react in time, or whether this interface could be grown. Other faces, endings or oxygen contents can give very different values."], "substrate": {"formula": "GaAs", "space_group": "F-43m", "lattice_lengths_A": [5.65, 5.65, 5.65], "face": "(110)", "cells_in_the_ending": 1, "outer_planes_before_relaxing": "GaAs, GaAs at 2.0 Å", "on_the_relaxed_bare_face": "each element's outermost atom lies at a depth of 0.0 Å for As and 0.7 Å for Ga", "hse06_gap_eV": 1.31, "r2scan_rvv10_gap_without_spin_orbit_coupling_eV": 1.02, "spin_orbit_coupling_included": true, "bare_ionisation_energy_eV": 5.17, "bare_electron_affinity_eV": 3.86}, "film": {"formula": "ZrS3", "space_group": "P2_1/m", "lattice_lengths_A": [5.143, 3.637, 9.022], "face": "(001)", "cells_in_the_ending": 1, "outer_planes_before_relaxing": "S₂, Zr at 1.6 Å, S at 2.5 Å", "on_the_relaxed_bare_face": "each element's outermost atom lies at a depth of 0.0 Å for S and 1.6 Å for Zr", "note": "The lattice lengths are the unstrained crystal's, and the bare levels the strained film's.", "hse06_gap_eV": 1.97, "r2scan_rvv10_gap_without_spin_orbit_coupling_eV": 1.43, "spin_orbit_coupling_included": true, "bare_ionisation_energy_eV": 6.44, "bare_electron_affinity_eV": 4.47}, "fit": "4 cells of ZrS₃(001) on 3 of GaAs(110), with [010] along [1-1-2], in 67.7 Å² and 168 atoms; the film is strained by −4.9% and −4.9% in the plane and +3.2% along its normal", "values": {"valence_offset_eV": -1.23, "conduction_offset_eV": -0.57, "work_of_separation_J_per_m2": 0.26, "shortest_distance_across_A": 3.38, "interface_dipole_eV": 0.04, "alignment": "staggered (type II), with the lower conduction edge in ZrS₃ and the higher valence edge in GaAs"}, "standard_errors": {}, "definitions": {"valence_offset_eV": "The film's valence edge less the substrate's.", "conduction_offset_eV": "The film's conduction edge less the substrate's.", "work_of_separation_J_per_m2": "The energy to part the interface into two relaxed slabs, with the film still strained.", "shortest_distance_across_A": "The shortest distance between an atom of the substrate and one of the film.", "interface_dipole_eV": "How far joining raises the film's levels against the substrate's, from where a common vacuum level puts them."}, "search": ["the learned potential PET-MAD, with D3's dispersion, relaxed 32 placings, and has a work of separation of 0.24 J/m² for this one", "GaAs ends, before relaxing and in one cell of its face, in GaAs, GaAs at 2.0 Å", "ZrS₃ ends, before relaxing and in one cell of its face, in S₂, Zr at 1.6 Å, S at 2.5 Å"], "other_endings": [], "bonding": "shortest distance across 3.38 Å (S–As, the film's atom first); contacts within 1.17 times their covalent radii and 0.7 Å of both atoms' shortest: none", "structure": {"cell_A": [[3.995, 5.65, 0.0], [-7.99, 5.65, 0.0], [0.0, 0.0, 64.0]], "symbols": "Ga As Ga As Ga As Ga As Ga As Ga As Ga As Ga As Ga As Ga As Ga As Ga As Ga As Ga As Ga As Ga As Ga As Ga As Ga As Ga As Ga As Ga As Ga As Ga As Ga As Ga As Ga As Ga As Ga As Ga As Ga As Ga As Ga As Ga As Ga As Ga As S S Zr S S Zr S S S S Zr S S Zr S S S S Zr S S Zr S S S S Zr S S Zr S S S S Zr S S Zr S S S S Zr S S Zr S S S S Zr S S Zr S S S S Zr S S Zr S S S S Zr S S Zr S S S S Zr S S Zr S S S S Zr S S Zr S S S S Zr S S Zr S S", "substrate_atoms": 72, "positions_from_the_learned_potential_A": [[-2.0, 8.07, 7.53], [-4.0, 6.88, 6.86], [-4.0, 5.66, 9.02], [-6.0, 4.25, 9.12], [-2.0, 8.46, 11.12], [-4.0, 7.04, 11.08], [-3.99, 5.65, 13.1], [-5.99, 4.24, 13.1], [-2.0, 8.47, 15.1], [-3.99, 7.06, 15.1], [-3.99, 5.65, 17.09], [-5.99, 4.24, 17.09], [-2.0, 8.47, 19.09], [-3.99, 7.06, 19.09], [-3.99, 5.65, 21.09], [-5.99, 4.24, 21.09], [-2.0, 8.47, 23.08], [-3.99, 7.06, 23.08], [-3.99, 5.64, 25.07], [-1.99, 9.86, 25.1], [-1.99, 8.49, 27.16], [-4.0, 7.08, 27.07], [-3.99, 5.26, 28.65], [-1.98, 9.71, 29.31], [-6.0, 8.07, 7.53], [-0.01, 1.23, 6.86], [-0.0, 0.01, 9.02], [1.99, 4.25, 9.12], [-5.99, 8.46, 11.12], [-0.0, 1.39, 11.08], [-7.99, 5.65, 13.1], [2.0, 4.24, 13.1], [2.0, 2.82, 15.1], [0.0, 1.41, 15.1], [0.0, 0.0, 17.09], [2.0, 4.24, 17.09], [2.0, 2.82, 19.09], [0.0, 1.41, 19.09], [-7.99, 5.65, 21.09], [2.0, 4.24, 21.09], [2.0, 2.82, 23.08], [0.0, 1.41, 23.08], [-3.99, 11.29, 25.07], [2.0, 4.22, 25.09], [2.0, 2.85, 27.16], [0.0, 1.42, 27.07], [-3.99, 10.9, 28.67], [2.0, 4.04, 29.33], [-2.0, 2.42, 7.53], [-0.01, 6.88, 6.86], [-0.0, 5.66, 9.02], [-2.0, 4.25, 9.12], [-2.0, 2.81, 11.12], [-0.0, 7.04, 11.08], [0.0, 5.65, 13.1], [-2.0, 4.24, 13.1], [-2.0, 2.82, 15.1], [0.0, 7.06, 15.1], [0.0, 5.65, 17.09], [-2.0, 4.24, 17.09], [-2.0, 2.82, 19.09], [0.0, 7.06, 19.09], [0.0, 5.65, 21.09], [-2.0, 4.24, 21.09], [-2.0, 2.82, 23.08], [0.0, 7.06, 23.08], [0.01, 5.64, 25.07], [-1.99, 4.22, 25.08], [-1.99, 2.85, 27.14], [0.01, 7.07, 27.07], [0.01, 5.26, 28.68], [-2.0, 4.05, 29.3], [-2.67, 2.14, 57.12], [-4.99, 3.78, 57.14], [-4.82, 5.78, 55.51], [-2.83, 4.37, 54.54], [-5.82, 4.37, 53.58], [-3.82, 2.95, 52.63], [-3.67, 4.97, 51.01], [-1.99, 3.77, 51.0], [-5.75, 4.33, 47.88], [-4.07, 3.13, 47.89], [-3.91, 5.14, 46.27], [-1.92, 3.72, 45.32], [-4.91, 3.73, 44.34], [-2.92, 2.31, 43.39], [-2.76, 4.33, 41.77], [-5.08, 5.95, 41.76], [-4.85, 3.69, 38.65], [-3.17, 2.49, 38.66], [-3.01, 4.5, 37.03], [-5.0, 5.91, 36.07], [-4.01, 3.08, 35.11], [-6.0, 4.5, 34.15], [-1.93, 3.74, 32.67], [-4.22, 5.37, 32.43], [-6.67, 4.97, 57.12], [-0.99, 0.95, 57.14], [-0.83, 2.95, 55.51], [-6.82, 7.19, 54.54], [-1.83, 1.54, 53.58], [-7.82, 5.78, 52.63], [0.33, 2.15, 51.01], [-5.98, 6.59, 51.0], [-1.76, 1.51, 47.88], [-0.08, 0.31, 47.89], [0.08, 2.31, 46.27], [-5.91, 6.55, 45.32], [-0.92, 0.9, 44.34], [-6.91, 5.14, 43.39], [-6.76, 7.15, 41.77], [-1.08, 3.13, 41.76], [-0.85, 0.87, 38.65], [-7.16, 5.32, 38.66], [0.99, 1.67, 37.03], [-1.0, 3.09, 36.07], [-0.01, 0.26, 35.11], [-2.01, 1.68, 34.16], [-5.92, 6.55, 32.59], [-0.25, 2.55, 32.43], [-0.68, 4.97, 57.12], [-2.99, 6.6, 57.14], [-2.82, 8.6, 55.51], [-0.83, 7.19, 54.54], [-3.82, 7.19, 53.58], [-1.83, 5.78, 52.63], [-1.67, 7.79, 51.01], [0.01, 6.59, 51.0], [-3.76, 7.16, 47.88], [-2.08, 5.96, 47.89], [-1.92, 7.96, 46.27], [0.08, 6.55, 45.32], [-2.92, 6.55, 44.34], [-0.92, 5.14, 43.39], [-0.76, 7.15, 41.77], [-3.08, 8.78, 41.76], [-2.85, 6.52, 38.65], [-1.17, 5.32, 38.66], [-1.01, 7.32, 37.03], [-3.01, 8.74, 36.07], [-2.01, 5.91, 35.11], [-4.01, 7.32, 34.15], [0.21, 6.46, 32.42], [-2.11, 8.09, 32.61], [-4.67, 7.79, 57.12], [1.01, 3.78, 57.14], [1.17, 5.78, 55.51], [-4.82, 10.02, 54.54], [0.17, 4.37, 53.58], [-5.82, 8.6, 52.63], [2.33, 4.97, 51.01], [-3.99, 9.42, 51.0], [0.24, 4.33, 47.88], [1.92, 3.13, 47.89], [2.08, 5.14, 46.27], [-3.92, 9.37, 45.32], [1.08, 3.73, 44.34], [-4.92, 7.96, 43.39], [-4.76, 9.98, 41.77], [0.91, 5.95, 41.76], [1.14, 3.69, 38.65], [-5.17, 8.14, 38.66], [2.98, 4.5, 37.03], [0.99, 5.91, 36.08], [1.98, 3.08, 35.11], [-0.01, 4.5, 34.16], [-3.8, 9.28, 32.47], [1.9, 5.28, 32.62]], "relaxed_positions_A": [[-2.0, 8.07, 7.53], [-4.0, 6.88, 6.86], [-4.0, 5.66, 9.02], [-6.0, 4.25, 9.12], [-2.0, 8.46, 11.12], [-4.0, 7.04, 11.08], [-3.99, 5.65, 13.1], [-5.99, 4.24, 13.1], [-2.0, 8.47, 15.1], [-3.99, 7.06, 15.1], [-3.99, 5.65, 17.09], [-5.99, 4.24, 17.09], [-2.0, 8.47, 19.09], [-3.99, 7.06, 19.09], [-3.99, 5.65, 21.09], [-5.99, 4.24, 21.09], [-2.0, 8.47, 23.08], [-3.99, 7.06, 23.08], [-3.99, 5.64, 25.07], [-2.0, 9.87, 25.1], [-1.99, 8.5, 27.16], [-3.99, 7.08, 27.07], [-3.99, 5.26, 28.66], [-1.99, 9.72, 29.3], [-6.0, 8.07, 7.53], [-0.01, 1.23, 6.86], [-0.0, 0.01, 9.02], [1.99, 4.25, 9.12], [-5.99, 8.46, 11.12], [-0.0, 1.39, 11.08], [-7.99, 5.65, 13.1], [2.0, 4.24, 13.1], [2.0, 2.82, 15.1], [0.0, 1.41, 15.1], [0.0, 0.0, 17.09], [2.0, 4.24, 17.09], [2.0, 2.82, 19.09], [0.0, 1.41, 19.09], [-7.99, 5.65, 21.09], [2.0, 4.24, 21.09], [2.0, 2.82, 23.08], [0.0, 1.41, 23.08], [-3.99, 11.29, 25.07], [2.0, 4.22, 25.1], [2.0, 2.85, 27.16], [0.0, 1.43, 27.07], [-4.0, 10.91, 28.66], [2.0, 4.05, 29.32], [-2.0, 2.42, 7.53], [-0.01, 6.88, 6.86], [-0.0, 5.66, 9.02], [-2.0, 4.25, 9.12], [-2.0, 2.81, 11.12], [-0.0, 7.04, 11.08], [0.0, 5.65, 13.1], [-2.0, 4.24, 13.1], [-2.0, 2.82, 15.1], [0.0, 7.06, 15.1], [0.0, 5.65, 17.09], [-2.0, 4.24, 17.09], [-2.0, 2.82, 19.09], [0.0, 7.06, 19.09], [0.0, 5.65, 21.09], [-2.0, 4.24, 21.09], [-2.0, 2.82, 23.08], [0.0, 7.06, 23.08], [0.0, 5.64, 25.07], [-2.0, 4.22, 25.1], [-1.99, 2.85, 27.15], [0.01, 7.08, 27.08], [0.01, 5.26, 28.68], [-1.99, 4.06, 29.29], [-2.68, 2.14, 57.12], [-4.99, 3.78, 57.13], [-4.82, 5.78, 55.5], [-2.83, 4.37, 54.54], [-5.82, 4.37, 53.58], [-3.82, 2.95, 52.63], [-3.67, 4.97, 51.01], [-1.99, 3.77, 51.0], [-5.75, 4.33, 47.88], [-4.07, 3.13, 47.89], [-3.91, 5.14, 46.27], [-1.92, 3.73, 45.32], [-4.91, 3.73, 44.34], [-2.92, 2.31, 43.39], [-2.76, 4.33, 41.77], [-5.08, 5.95, 41.76], [-4.85, 3.69, 38.65], [-3.17, 2.49, 38.65], [-3.01, 4.5, 37.03], [-5.0, 5.91, 36.06], [-4.01, 3.08, 35.1], [-6.01, 4.5, 34.12], [-1.95, 3.75, 32.65], [-4.23, 5.37, 32.4], [-6.67, 4.97, 57.12], [-0.99, 0.95, 57.13], [-0.83, 2.95, 55.5], [-6.82, 7.19, 54.54], [-1.83, 1.54, 53.58], [-7.82, 5.78, 52.63], [0.33, 2.15, 51.01], [-5.99, 6.59, 51.0], [-1.76, 1.51, 47.88], [-0.08, 0.31, 47.89], [0.08, 2.31, 46.27], [-5.91, 6.55, 45.32], [-0.92, 0.9, 44.34], [-6.91, 5.14, 43.39], [-6.76, 7.16, 41.77], [-1.09, 3.13, 41.76], [-0.85, 0.87, 38.65], [-7.16, 5.32, 38.65], [0.99, 1.67, 37.03], [-1.01, 3.09, 36.07], [-0.01, 0.26, 35.1], [-2.01, 1.68, 34.13], [-5.93, 6.56, 32.58], [-0.26, 2.57, 32.39], [-0.68, 4.97, 57.12], [-2.99, 6.6, 57.13], [-2.83, 8.6, 55.5], [-0.83, 7.19, 54.54], [-3.82, 7.19, 53.58], [-1.83, 5.78, 52.63], [-1.67, 7.8, 51.01], [0.01, 6.59, 51.0], [-3.76, 7.16, 47.88], [-2.08, 5.96, 47.89], [-1.92, 7.96, 46.27], [0.08, 6.55, 45.32], [-2.92, 6.55, 44.34], [-0.92, 5.14, 43.39], [-0.76, 7.16, 41.77], [-3.08, 8.78, 41.76], [-2.85, 6.52, 38.65], [-1.17, 5.32, 38.65], [-1.01, 7.32, 37.03], [-3.01, 8.74, 36.06], [-2.01, 5.91, 35.1], [-4.01, 7.32, 34.12], [0.23, 6.44, 32.37], [-2.09, 8.09, 32.6], [-4.67, 7.79, 57.12], [1.01, 3.78, 57.13], [1.17, 5.78, 55.5], [-4.82, 10.02, 54.54], [0.17, 4.37, 53.58], [-5.82, 8.6, 52.63], [2.33, 4.97, 51.01], [-3.99, 9.42, 51.0], [0.24, 4.33, 47.88], [1.92, 3.13, 47.89], [2.08, 5.14, 46.27], [-3.92, 9.37, 45.32], [1.08, 3.73, 44.34], [-4.92, 7.96, 43.39], [-4.76, 9.98, 41.77], [0.91, 5.95, 41.76], [1.14, 3.69, 38.65], [-5.17, 8.14, 38.65], [2.98, 4.5, 37.03], [0.98, 5.92, 36.07], [1.98, 3.08, 35.1], [-0.01, 4.5, 34.13], [-3.78, 9.28, 32.43], [1.92, 5.27, 32.62]], "largest_force_eV_per_A": 0.019}, "notes_on_the_results": {"warnings": ["In the slab of ZrS₃, the elements' potentials have shifted from the bulk's by amounts that differ by 0.38 eV, and their mean places its edges."]}, "run_times": ["structure search with the learned potential PET-MAD and D3 (168 atoms): 228 s on 16 vCPUs (Intel Xeon).", "r²SCAN+rVV10 potentials and edges of a bulk crystal in our DFT code, 2 runs (2 to 8 atoms): 8 to 9 s each on 16 vCPUs (AMD EPYC, Intel Xeon).", "HSE06 band edges of a bulk crystal in our DFT code, 2 runs (2 to 8 atoms): 9 to 11 s each on 16 vCPUs (AMD EPYC, Intel Xeon).", "r²SCAN+rVV10 relaxation of a slab in our DFT code, 3 runs (72 to 168 atoms): 41 to 163 s each on 16 vCPUs (AMD EPYC, Intel Xeon).", "r²SCAN+rVV10 single point of a slab in our DFT code, 3 runs (72 to 168 atoms): 46 to 158 s each on 16 vCPUs (AMD EPYC)."]}